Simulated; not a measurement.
{"property": "how strain changes a point defect's energies", "host": "silicon", "formula": "Si", "defect": "an interstitial Cl", "symbol": "Cl_i", "method": "Plane-wave PAW DFT, in a supercell of 256 sites with one k-point away from Γ, Gaussian smearing of 0.01 eV and no symmetry, at 0 K and without vibrations, dispersion or spin–orbit coupling. Each charge starts from its own lowest site, structure and spin, which a search of many sites, rebonded shapes and random moves had found in r²SCAN and HSE06, without strain and with an older build. Other low shapes or spins were tried again here, and any that came lower was taken. HSE06 relaxed the atoms to 0.005 eV/Å without strain, and to 0.01 at each strain of the series. DD-r²SCAN and r²SCAN each moved the atoms again, without strain. Each method has its own lattice and elastic constants, and its cutoff's middle is 390 eV in HSE06, 450 eV in DD-r²SCAN and 450 eV in r²SCAN. DD-r²SCAN is a dielectric-dependent global hybrid on r²SCAN, whose 8.5% of exact exchange is the inverse of r²SCAN's optical permittivity. G₀W₀ gives only the slope of the host's gap, on r²SCAN's orbitals and lattice and among 6×6×6 k-points, and warned that its gap or screening isn't converged. Each relaxed cell was searched for lower electronic states, with an open shell's net spin held. A strained one starts from the unstrained structure and magnetic order, so another form may come lower under strain. Dipoles come from the stress less the perfect supercell's, averaged over the defect's own symmetry. Charged formation energies have Kumagai and Oba's correction, with r²SCAN's static permittivity and its slope in the strain. Their dipoles take the band edge's own slope, in place of the program's estimated offset.", "known_error": "Against measurements, and as a share of their mean size, HSE06 missed the volumes of 12 dopants in Si, Ge, GaAs and diamond by 20% on average, the pressure shifts of 16 levels in Si, Ge, GaAs and InP by 19%, and the traceless dipoles of 6 defects in Si and diamond by 26%, with every clear sign right. Most of those levels' shifts are largely the band's own. No other host was checked, and so no oxide or nitride.", "definitions": "Strain and stress are positive in tension. The conventional cell's a lies along x and its b in the plane of x and y, and tensors are listed as xx, yy, zz, yz, xz and xy. The elastic dipole is minus the formation energy's slope in the strain, with the atoms' chemical potentials fixed. The relaxation volume is that energy's slope in the pressure, where 1 Å³ is 6.24 meV/GPa. It's the crystal's change of volume at a fixed number of sites. An atom's listed neighbours are only its nearest, and may leave out bonds that are over about a tenth longer. A charged defect's values depend on where its electrons go, and have the Fermi level tied to the valence band's top unless they name the conduction band. Where a strain splits either edge, dipoles and slopes take its mean, while the series takes the highest valence state and the lowest conduction one. Under biaxial strain the crystal is a film on the named plane with a free face, and under uniaxial stress a bar along the named direction with free sides, both by linear elasticity. Slopes are for the printed orientation under each equivalent plane or direction. The series takes at each sign the one that lowers the energy most, as if the defect could turn. Each charge is oriented and turned by itself, so the difference of two charges' printed slopes needn't be a level's.", "notes": [], "host_crystal": {"space_group": "Fd-3m", "a_b_c_Å": {"HSE06": [5.439, 5.439, 5.439], "DD-r²SCAN": [5.438, 5.438, 5.438], "r²SCAN": [5.444, 5.444, 5.444]}, "volume_per_atom_Å3": {"HSE06": 20.11, "DD-r²SCAN": 20.1, "r²SCAN": 20.17}, "bulk_modulus_GPa": {"HSE06": 98, "DD-r²SCAN": 99, "r²SCAN": 97}, "elastic_constants_in_HSE06_GPa": {"C11": 169, "C12": 63, "C44": 81}, "band_gap_eV": {"HSE06": 1.14, "DD-r²SCAN": 1.13, "r²SCAN": 0.77}, "gap_under_pressure_meV_per_GPa": {"HSE06": -17.8, "DD-r²SCAN": -17.0, "r²SCAN": -17.7, "G₀W₀": -15.4}, "dipole_to_add_per_unit_charge_for_the_conduction_band_in_HSE06_eV": [-1.7, -1.7, -1.7, 0.0, 0.0, 0.0]}, "states": [{"charge": 1, "net_spin_μB": 0, "structure_in_HSE06": {"point_group_within_0.04_Å": "2", "in_words": "One Cl lies between the sites, with 2 Si at 2.14 Å. One Si has 1 Cl at 2.14 Å and 3 Si at 2.31 to 2.37 Å, and lies 0.80 Å from a site of Si, which in the perfect crystal has 4 neighbours at a mean 2.35 Å. The host's other largest moves are Si by 0.80 Å, Si by 0.32 Å and Si by 0.32 Å.", "nearest_atoms_Å": ["Si 0.86 -0.57 -0.28", "Cl -0.86 0.57 0.28", "Si -1.41 1.73 1.99", "Si 1.84 -1.56 1.56", "Si 1.91 1.23 -1.32", "Si -0.90 -1.69 -1.41", "Si -2.55 2.84 0.24"]}, "elastic_dipole_eV": {"HSE06": [12.6, 12.5, 12.6, 7.2, -6.3, -7.2], "DD-r²SCAN": [12.9, 12.9, 12.9, 7.5, -6.5, -7.5], "r²SCAN": [12.8, 12.7, 12.8, 7.4, -6.4, -7.4]}, "relaxation_volume_Å3": {"HSE06": 20.5, "DD-r²SCAN": 20.9, "r²SCAN": 21.1}, "relaxation_volume_with_the_Fermi_level_at_the_conduction_band_Å3": {"HSE06": 17.7, "DD-r²SCAN": 18.2, "r²SCAN": 18.3}, "slopes_of_the_formation_energy": {"meV_per_%_of_biaxial_strain": {"(0 0 1), (0 1 0), (1 0 0)": {"HSE06": -158, "DD-r²SCAN": -164, "r²SCAN": -162}}, "meV_per_%_of_strain_under_uniaxial_stress": {"[1 1 0], [0 1 -1]": {"HSE06": 3, "DD-r²SCAN": 3, "r²SCAN": 3}, "[1 -1 0], [0 1 1]": {"HSE06": -150, "DD-r²SCAN": -156, "r²SCAN": -154}, "[1 0 -1]": {"HSE06": -141, "DD-r²SCAN": -146, "r²SCAN": -144}, "[1 0 1]": {"HSE06": -7, "DD-r²SCAN": -8, "r²SCAN": -8}}}}, {"charge": 0, "net_spin_μB": 1, "structure_in_HSE06": {"point_group_within_0.04_Å": "1", "in_words": "One Cl lies between the sites, with 2 Si at 2.14 to 2.23 Å. One Si has 1 Cl at 2.23 Å and 3 Si at 2.31 to 2.37 Å, and lies 0.96 Å from a site of Si, which in the perfect crystal has 4 neighbours at a mean 2.35 Å. The host's other largest moves are Si by 0.78 Å and Si by 0.30 Å. The largest moments, in μB, are 0.14 on Si.", "nearest_atoms_Å": ["Si 0.86 -0.64 -0.32", "Cl -0.86 0.64 0.32", "Si -1.50 1.75 2.04", "Si 1.75 -1.53 1.62", "Si 1.82 1.26 -1.28", "Si -1.02 -1.65 -1.35"]}, "elastic_dipole_eV": {"HSE06": [11.4, 11.0, 11.1, 5.6, -4.6, -5.7], "DD-r²SCAN": [11.8, 11.3, 11.6, 5.9, -4.8, -6.0], "r²SCAN": [11.4, 11.0, 11.4, 5.7, -4.5, -5.7]}, "relaxation_volume_Å3": {"HSE06": 18.2, "DD-r²SCAN": 18.7, "r²SCAN": 18.7}, "slopes_of_the_formation_energy": {"meV_per_%_of_biaxial_strain": {"(0 0 1)": {"HSE06": -141, "DD-r²SCAN": -146, "r²SCAN": -141}, "(0 1 0)": {"HSE06": -143, "DD-r²SCAN": -151, "r²SCAN": -148}, "(1 0 0)": {"HSE06": -136, "DD-r²SCAN": -142, "r²SCAN": -141}}, "meV_per_%_of_strain_under_uniaxial_stress": {"[1 1 0], [0 1 -1]": {"HSE06": -5, "DD-r²SCAN": -4, "r²SCAN": -6}, "[1 -1 0]": {"HSE06": -127, "DD-r²SCAN": -132, "r²SCAN": -126}, "[1 0 -1]": {"HSE06": -116, "DD-r²SCAN": -122, "r²SCAN": -117}, "[0 1 1]": {"HSE06": -123, "DD-r²SCAN": -129, "r²SCAN": -126}, "[1 0 1]": {"HSE06": -18, "DD-r²SCAN": -19, "r²SCAN": -22}}}}], "levels": [{"transition": "(+1/0)", "above_the_valence_band_eV": {"HSE06": 1.05, "DD-r²SCAN": 0.98, "r²SCAN": 0.72}, "growth_of_its_distance_from_the_valence_band_meV_per_GPa": {"HSE06": -14, "DD-r²SCAN": -14, "r²SCAN": -15}, "growth_of_its_distance_from_the_conduction_band_meV_per_GPa": {"HSE06": -3, "DD-r²SCAN": -3, "r²SCAN": -3}}], "agreement_of_the_methods": "Each of the defect's volumes and slopes has 3 methods. Of the 15 that aren't close to zero, they agree on every sign, and their range is a median 4% of the largest size. They agree on the order of the charges' volumes.", "series_in_HSE06": {"hydrostatic_pressure": {"volume_change_%": [-1.5, 0.0, 1.5], "pressure_GPa": [1.52, 0.0, -1.42], "band_gap_eV": [1.109, 1.136, 1.162], "charge_+1": {"change_in_formation_energy_meV": [190, 0, -186], "the_same_at_the_conduction_band_meV": [163, 0, -160], "mean_distance_from_Cl_to_its_2_nearest_Si_Å": [2.138, 2.141, 2.145]}, "charge_0": {"change_in_formation_energy_meV": [168, 0, -166], "mean_distance_from_Cl_to_its_2_nearest_Si_Å": [2.179, 2.188, 2.198]}, "(+1/0)_above_the_valence_band_eV": [1.029, 1.051, 1.071]}, "biaxial_strain_on_(0 0 1)_unless_another_is_named": {"strain_%": [-2.0, -1.0, 0.0, 1.0, 2.0], "stress_GPa": [-3.92, -1.9, 0.0, 1.8, 3.49], "volume_change_per_unit_strain": 1.26, "band_gap_eV": [0.89, 1.015, 1.136, 0.965, 0.799], "rise_of_the_valence_top_beyond_its_mean_slope_meV": [97, 46, 0, 86, 169], "what_spin–orbit_coupling_would_add_to_that_rise_meV": [0, 0, 0, -14, -16], "charge_+1": {"change_in_formation_energy_meV": [408, 203, 0, -73, -149], "the_same_at_the_conduction_band_meV": [162, 82, 0, -244, -486], "mean_distance_from_Cl_to_its_2_nearest_Si_Å": [2.136, 2.139, 2.141, 2.145, 2.149]}, "charge_0": {"plane": ["(1 0 0)", "(1 0 0)", null, "(0 1 0)", "(0 1 0)"], "change_in_formation_energy_meV": [242, 128, 0, -153, -329], "mean_distance_from_Cl_to_its_2_nearest_Si_Å": [2.17, 2.18, 2.188, 2.188, 2.18]}, "(+1/0)_above_the_valence_band_eV": [0.885, 0.977, 1.051, 0.971, 0.871], "notes": ["At +1% and +2%, (+1/0) lies in the conduction band, so the charge 0 isn't stable in the gap there, though the supercell holds it."]}, "uniaxial_stress_along_[1 1 0]_unless_another_is_named": {"strain_%": [-1.0, 0.0, 1.0], "stress_GPa": [-1.76, 0.0, 1.7], "volume_change_per_unit_strain": 0.59, "band_gap_eV": [1.027, 1.136, 1.048], "rise_of_the_valence_top_beyond_its_mean_slope_meV": [74, 0, 40], "what_spin–orbit_coupling_would_add_to_that_rise_meV": [-13, 0, -5], "charge_+1": {"direction": ["[1 1 0]", null, "[1 -1 0]"], "change_in_formation_energy_meV": [70, 0, -111], "the_same_at_the_conduction_band_meV": [-40, 0, -199], "mean_distance_from_Cl_to_its_2_nearest_Si_Å": [2.142, 2.141, 2.145]}, "charge_0": {"direction": ["[0 1 -1]", null, "[1 -1 0]"], "change_in_formation_energy_meV": [-4, 0, -131], "mean_distance_from_Cl_to_its_2_nearest_Si_Å": [2.188, 2.188, 2.207]}, "(+1/0)_above_the_valence_band_eV": [0.977, 1.051, 1.031]}}, "run_times": ["HSE06 relaxation and search for lower states of the perfect supercell, in the DFT code (256 atoms): 30 s on one H200.", "HSE06 relaxation and search for lower states, in the DFT code (257 atoms): 45 s on one H100.", "HSE06 relaxations and searches for lower states under strain of the perfect supercell, in the DFT code, 3 runs (256 atoms): 59 to 105 s each on one H100.", "HSE06 relaxations and searches for lower states under strain of the perfect supercell, in the DFT code, 4 runs (256 atoms): 60 to 110 s each on one H200.", "HSE06 relaxations and searches for lower states under strain, in the DFT code, 2 runs (257 atoms): 265 to 301 s each on one H200.", "r²SCAN relaxation and search for lower states of the perfect supercell, in the DFT code (256 atoms): 158 s on 16 vCPUs (AMD EPYC).", "r²SCAN relaxation, in the DFT code, 2 runs (257 atoms): 206 to 261 s each on 8 vCPUs (AMD EPYC).", "HSE06 relaxation and search for lower states, in the DFT code (257 atoms): 87 s on one H200.", "DD-r²SCAN relaxation and search for lower states of the perfect supercell, in the DFT code (256 atoms): 47 s on one H200.", "DD-r²SCAN relaxation and search for lower states, in the DFT code, 2 runs (257 atoms): 52 to 76 s each on one H200.", "r²SCAN relaxation and search for lower states, in the DFT code, 2 runs (257 atoms): 133 to 366 s each on 16 vCPUs (AMD EPYC)."]}